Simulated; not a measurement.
{"formula": "Y3Ag2Si3", "space_group": "Cmcm", "property": "orbital make-up of the electronic states", "method": {"name": "r²SCAN, with Löwdin's projections of the states", "program": "our DFT code", "known_error": "In our tests on 61 crystals, our DFT code and VASP agreed within 0.05 eV on a centre and 1 point on a share nine times in ten, but another choice of orbitals often changes a share by 10 to 60% of itself, and typically moves a centre by 0.1 eV, or by 0.3 for an early metal's d and 0.7 for a metal's p."}, "notes": ["Our DFT code projects the states on free atoms' orbitals, made orthogonal by Löwdin's method, and our own script averages over energy, so counts and shares are approximate.", "A shell's centre is the mean energy of the middle 80% of its filled states, over all its element's atoms, and its marks are the means around their 10% and 90% points. Its count includes its share of the bonds, so a formally empty shell has one too.", "Energies are from the Fermi level, and states are counted down to −12 eV, or −17 for Y 4d and Si 3p. A shell may have gaps between its marks, so its centre is a mean and needn't be a level. Weight in a distant band can pull a mark far out, and the centre too.", "Densities of states are of both spins, and are converged to about 5%, except beside narrow peaks and in dips. Those at the Fermi level are averaged over about 0.1 eV, so beside a steep edge they take in its tail.", "The rest of the states lies in shells that aren't named, such as most elements' outer s, or in no orbital, as between the atoms. Most metals' empty p shells aren't projected on, so their neighbours' counts and shares take in part of that weight.", "The d shell of Y is wide enough to take in part of the neighbours' states, so its weight in the filled states and at the Fermi level can be too high.", "The remaining notes are on the crystal's structure and ground state.", "r²SCAN can give a metal moments that are too large, or that the real one lacks, and can choose the wrong order."], "caution": "The crystal's structure or ground state is in some doubt; see the notes after the results.", "structure": {"cell": {"a": 4.238, "b": 11.011, "c": 14.055}, "sites": [["Y", "4c", 0, 0.1377, 0.25], ["Y", "8f", 0, 0.4255, 0.1179], ["Ag", "8f", 0, 0.2821, 0.5814], ["Si", "4c", 0, 0.8362, 0.25], ["Si", "8f", 0, 0.0926, 0.0437]], "relaxed_in": "r²SCAN", "starting_structure": "a guess, made by putting other elements into a known structure and scaling its cell"}, "values": {"filled_shells": {"Y 4d": {"electrons_per_atom": 2.2, "centre_eV": -2.49, "lower_mark_eV": -7.1, "upper_mark_eV": -0.6}, "Ag 4d": {"electrons_per_atom": 9.7, "centre_eV": -5.83, "lower_mark_eV": -6.6, "upper_mark_eV": -4.6}, "Si 3p": {"electrons_per_atom": 3.2, "centre_eV": -3.01, "lower_mark_eV": -6.4, "upper_mark_eV": -1.1}}, "states_at_the_fermi_level_per_eV_per_atom": 0.23, "mean_states_per_eV_per_atom_in_ranges_from_the_fermi_level": {"−1.5 to 0 eV": 0.38, "−0.3 to 0 eV": 0.18, "0 to 0.3 eV": 0.42, "0 to 1.5 eV": 0.46}, "shares_at_the_fermi_level_percent": {"Y 4d": 65, "Si 3p": 19, "Ag 4d": 4, "the rest": 12}, "states_at_the_fermi_level_per_eV_per_atom_of_its_element": {"Y 4d": 0.4, "Ag 4d": 0.035, "Si 3p": 0.12}}, "ground_state": {"method": "r²SCAN", "program": "our DFT code", "energy_above_hull_meV_per_atom": 43, "magnetic_order": "ferromagnetic", "kind_of_order_is_decided_in_this_method": false}, "notes_on_the_results": {"notes": ["Within 1.5 eV of the Fermi level the density of states, per eV and atom and averaged over about 0.1 eV, is highest (0.65) at +0.45 eV. Within 1.5 eV of the Fermi level it is lowest (0.17) at −0.20 eV.", "The remaining notes are on the crystal's structure and ground state.", "The crystal's relaxation moved far from the starting structure.", "The magnetic order is undecided, since the lowest states are too close to rank with confidence."]}, "run_times": {"this_property": ["Our DFT code, r²SCAN single point with density of states (16 atoms, 243 k-points, 1,445-point k-mesh for the density of states, spin-polarised): 2.0 min on 16 vCPUs (AMD EPYC)."]}}